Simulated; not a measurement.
{"formula": "KTlTe5", "space_group": "Cm", "property": "Bader charges", "method": {"name": "r²SCAN+rVV10, with Bader's analysis of the density", "program": "our DFT code", "known_error": "In our tests on over 100 crystals, our DFT code's and VASP's mean charges of an element differed by 0.01 e in the median, and by about 0.3 e at most, in perchlorates, where our DFT code's match a calculation with all the electrons."}, "notes": ["Sites are numbered by element in the order of the structure's list, and are given only where an element's atoms differ by 0.05 e or more.", "A Bader charge is not an oxidation state: in a salt it's usually smaller, and in an alloy it also counts how the atoms share the space.", "Our own script averages the atoms' charges, and gives any maximum of the density on a bond between two like atoms of a non-metal or metalloid to those atoms.", "Electrons between the atoms, as in an electride, count as an atom's unless the density has a maximum there.", "The values leave out spin–orbit coupling."], "caution": "The crystal's structure or ground state is in some doubt; see the notes after the results.", "values": {"mean_charges_e": {"K": 0.81, "Tl": 0.49, "Te": -0.26}, "charges_of_unlike_sites_e": {"Te1": 0.07, "Te2": -0.34, "Te3": -0.34}, "mean_basin_volumes_Å3": {"K": 22.2, "Tl": 32.8, "Te": 39.1}}, "structure": {"cell": {"a": 11.158, "b": 8.833, "c": 5.655, "beta": 115.95}, "sites": [["K", "2a", 0, 0, 0], ["Tl", "2a", 0.3788, 0, 0.7079], ["Te", "2a", 0.6837, 0, 0.3367], ["Te", "4b", 0.0825, 0.2528, 0.5793], ["Te", "4b", 0.278, 0.2474, 0.1028]], "relaxed_in": "r²SCAN+rVV10", "starting_structure": "a guess, made by putting other elements into another crystal's structure, and relaxing or resizing it with learned potentials"}, "ground_state": {"method": "r²SCAN+rVV10", "program": "our DFT code", "energy_above_hull_meV_per_atom": 6, "magnetic_order": "none"}, "notes_on_the_results": {"notes": ["The remaining notes are on the crystal's structure and ground state.", "The ground state's bands, in r²SCAN+rVV10, touch or overlap only slightly, and that functional can close a real gap."]}, "run_times": {"this_property": ["Our DFT code, r²SCAN+rVV10 single point with Bader charges (7 atoms, 175 k-points): 58 s on 4 vCPUs (Intel Xeon)."]}}